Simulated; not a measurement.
{"property": "segregation of a dopant, solute or vacancy to a planar fault", "host": "GaN", "host_structure": "wurtzite", "fault": "inversion domain boundary of the type IDB* on (1 0 -1 0)", "guest": "Fe on a site of Ga, neutral", "series": ["Guests on sites of Ga at the inversion domain boundary of the type IDB* on (1 0 -1 0) in wurtzite GaN"], "definition": "A segregation energy is that of the cell with the guest at a site, less that with it at the reference, 7.4 Å from the fault's middle. A negative one means that the fault binds the guest. The two elements change places across the boundary, and one side is shifted by c/2, so that as built no like atoms bond. The record is for this charge alone, which needn't be the stable one.", "method": "r²SCAN, with plane waves and PAW, in a fixed periodic cell of 288 sites, in which the faults lie 17 Å apart and the guest 9.6 Å from its images. The learned potential PET-MAD, which knows no charge, relaxed 24 starts, with the guest or its neighbours pushed off each site. r²SCAN relaxed every atom, from each ideal site, shaken and without symmetry. The plane waves faded out smoothly about a cutoff of 510 eV, with Gaussian smearing of 0.01 eV, and energies are taken to zero width. The k-mesh was 2×2×1, shifted off Γ. The DFT code's search for lower electronic states ran on each final structure, and included magnetic ones. HSE06 and PBEsol repeated the main sites as single points on r²SCAN's structures, at 480 and 480 eV. The structures were scaled by 1.000 for PBEsol, which brings the pure host to that functional's own volume. There is no spin–orbit coupling, and no vibration or temperature. Neighbours are listed out to 2.37 Å, or to 1.22 times the nearest one's distance if that is more.", "known_errors": "No segregation energy has been checked against a measurement. Wider or longer cells moved ten guests' energies by 0.003 eV (3%) on average, and at most by 0.019. A search with about three times the starts, and harder shakes, changed one of 32 cases drawn at random by over 0.01 eV: an interstitial H, by 0.08. None of those guests had a lone pair.", "segregation_energy_on_the_site_nearest_the_fault's_middle_eV": {"r2SCAN": -0.072, "HSE06": -0.065, "PBEsol": -0.077}, "agreement": "The methods agree on the sign. They span 0.012, or 17% of their mean size.", "sites": [{"height_ang": -0.98, "segregation_energy_eV": {"r2SCAN": -0.072, "HSE06": -0.065, "PBEsol": -0.077}, "r2SCAN": {"without_the_guest": {"neighbours_ang": "2 N at 1.928, 1 N at 1.948, 1 N at 1.982", "bader_charge_e": 1.67}, "neighbours_ang": "2 N at 1.952, 1 N at 1.960, 1 N at 2.001", "move_off_the_site_ang": 0.02, "bader_charge_e": 1.53, "moment_muB": 3.9, "gap_on_a_mesh_that_misses_the_band_edges_eV": 2.05}}, {"height_ang": -1.85, "segregation_energy_eV": {"r2SCAN": -0.007, "HSE06": -0.009, "PBEsol": -0.013}, "r2SCAN": {"without_the_guest": {"neighbours_ang": "2 N at 1.925, 1 N at 1.945, 1 N at 1.955", "bader_charge_e": 1.68}, "neighbours_ang": "2 N at 1.943, 1 N at 1.964, 1 N at 1.976", "move_off_the_site_ang": 0.0, "bader_charge_e": 1.55, "moment_muB": 3.91, "gap_on_a_mesh_that_misses_the_band_edges_eV": 2.16}}, {"height_ang": -3.71, "segregation_energy_eV": {"r2SCAN": -0.006}, "r2SCAN": {"without_the_guest": {"neighbours_ang": "2 N at 1.944, 2 N at 1.952", "bader_charge_e": 1.67}, "neighbours_ang": "3 N at 1.963, 1 N at 1.974", "move_off_the_site_ang": 0.01, "bader_charge_e": 1.54, "moment_muB": 3.91, "gap_on_a_mesh_that_misses_the_band_edges_eV": 2.14}}, {"height_ang": -4.61, "segregation_energy_eV": {"r2SCAN": 0.002}, "r2SCAN": {"without_the_guest": {"neighbours_ang": "3 N at 1.945, 1 N at 1.955", "bader_charge_e": 1.67}, "neighbours_ang": "2 N at 1.964, 2 N at 1.969", "move_off_the_site_ang": 0.0, "bader_charge_e": 1.54, "moment_muB": 3.91, "gap_on_a_mesh_that_misses_the_band_edges_eV": 2.15}}, {"height_ang": -6.46, "segregation_energy_eV": {"r2SCAN": 0.0}, "r2SCAN": {"without_the_guest": {"neighbours_ang": "3 N at 1.946, 1 N at 1.953", "bader_charge_e": 1.67}, "neighbours_ang": "4 N at 1.966", "move_off_the_site_ang": 0.0, "bader_charge_e": 1.54, "moment_muB": 3.91, "gap_on_a_mesh_that_misses_the_band_edges_eV": 2.15}}, {"height_ang": -7.37, "role": "the reference", "stands_at_eV": 0.0, "r2SCAN": {"without_the_guest": {"neighbours_ang": "3 N at 1.945, 1 N at 1.954", "bader_charge_e": 1.67}, "neighbours_ang": "4 N at 1.966", "move_off_the_site_ang": 0.0, "bader_charge_e": 1.54, "moment_muB": 3.91, "gap_on_a_mesh_that_misses_the_band_edges_eV": 2.15}}], "relaxation_volume_at_the_reference_from_the_cell's_pressure_r2SCAN_ang3": 0.9, "clean_fault_r2SCAN": {"energy_mJ_per_m2": 323, "expansion_along_the_normal_ang": 0.044, "volume_for_each_site_ang3": 11.41}, "perfect_crystal_r2SCAN": {"space_group": "P6_3mc (186)", "unstrained_cell_to_which_the_indices_refer": {"a_ang": 3.184, "b_ang": 3.184, "c_ang": 5.184, "alpha": 90.0, "beta": 90.0, "gamma": 120.0}, "bulk_modulus_at_fixed_shape_and_sites_GPa": 197, "unstrained_gap_eV": 2.37}, "structures_r2SCAN": {"about": "The atoms are those nearest the guest, in Å from it, with z along the fault's normal.", "cell_ang": [[9.551, 0.0, 0.0], [0.0, 10.369, 0.0], [0.0, 0.0, 33.174]], "at_a_height_of_-0.98_ang": ["Fe 0.000 0.000 0.000", "N -1.609 0.625 -0.912", "N 1.609 0.625 -0.912", "N 0.000 0.071 1.958", "N 0.000 -2.001 -0.004", "Ga 0.000 -1.909 1.938", "Ga -1.594 2.568 -0.889", "Ga 1.593 2.568 -0.889", "Ga -1.593 -0.028 -2.747", "Ga 1.593 -0.027 -2.747", "Ga 3.187 -0.004 -0.014", "Ga -3.187 -0.004 -0.014", "Ga -1.597 -2.613 -0.892", "Ga 1.598 -2.613 -0.892", "N 0.000 3.200 -0.008", "Ga -1.599 0.694 2.825", "Ga 1.599 0.694 2.825"], "at_the_reference": ["Fe 0.000 0.000 0.000", "N 1.607 0.643 0.929", "N -1.607 0.643 0.929", "N 0.000 0.643 -1.859", "N 0.000 -1.968 -0.001", "Ga 1.594 2.593 0.919", "Ga -1.594 2.593 0.919", "Ga 0.000 2.594 -1.842", "Ga 1.594 -2.596 0.919", "Ga -1.594 -2.596 0.919", "Ga 0.000 -2.595 -1.843", "Ga 3.185 -0.003 -0.001", "Ga -3.185 -0.003 -0.001", "Ga 1.594 -0.003 -2.760", "Ga -1.594 -0.003 -2.760", "Ga 1.593 -0.001 2.764", "Ga -1.593 -0.001 2.764", "N 0.000 3.230 -0.001"]}, "run_times": ["r²SCAN relaxation of the perfect crystal, in the DFT code (4 atoms): 12 s on 8 vCPUs (AMD EPYC).", "a search of a boundary's structures on the learned potential PET-MAD (48 atoms): 48 s on 16 vCPUs (AMD EPYC).", "r²SCAN relaxation of a fault, with single points of it and of the perfect crystal, in the DFT code (48 atoms): 442 s on 16 vCPUs (AMD EPYC).", "a search of a guest's sites and forms on the learned potential PET-MAD (288 atoms): 171 s on 16 vCPUs (AMD EPYC).", "r²SCAN runs of the wide cell without a guest, in the DFT code, 2 runs (288 atoms): 42 to 311 s each on 16 vCPUs (AMD EPYC, Intel Xeon).", "r²SCAN relaxation and single point of a guest at one site, in the DFT code, 6 runs (288 atoms): 1,270 to 5,611 s each on 16 vCPUs (AMD EPYC, Intel Xeon).", "HSE06 single points on r²SCAN's structures, in the DFT code (288 atoms): 214 s on one H100.", "PBEsol search for the perfect crystal's volume, in the DFT code (4 atoms): 4 s on 8 vCPUs (AMD EPYC).", "PBEsol single points on r²SCAN's structures, in the DFT code, 3 runs (288 atoms): 698 to 1,491 s each on 16 vCPUs (AMD EPYC, Intel Xeon 6975P-C)."]}